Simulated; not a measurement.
{"material": "R3m NiS(02-21) on Pn-3m SiC₂N₄(110)", "family": "metals on semiconductors and insulators", "design": {"substrate": "SiC2N4", "film": "NiS", "fit": 1}, "method": "One abrupt interface between two stoichiometric slabs in vacuum, at 0 K, with the film strained to the substrate. Indices are on the axes of each space group's standard setting. Each crystal was relaxed beforehand in r²SCAN+rVV10 in VASP. The learned potential PET-MAD ranked its faces and endings, and with D3 chose the arrangement, and but for magnetic metals and some other magnets set the film's thinning and inner displacements and each slab's far face, which DFT holds as they are. r²SCAN+rVV10 in our DFT code (PAW, 480 eV, dipole correction) relaxed up to 6 Å on each side of the interface, and the same atoms of each slab alone, for up to three pairs of endings. The values are those of the pair with the highest work of separation less the cost of its two cuts, which is the potential's less what the bare slabs gain in DFT. Band edges are those of the unstrained bulk crystals in HSE06, plus any spin–orbit shift from r²SCAN in VASP, lined up by the atoms' potentials in each slab's middle, and followed to the interface along any field there.", "check_against_measurements": {"summary": "The barriers were compared with published measurements on 249 pairs, whatever face was measured and with a pair's two barriers related by its measured gap, and were 0.45 eV off for electrons and 0.53 for holes (root mean square), with the largest misses on wide gaps. Their differences between two substrates under one metal beat predicting none, though for electrons only narrowly without the gaps of over 5 eV, but those between two metals on one substrate didn't: they were 0.44 eV off against 0.38, though 70% of those measured at 0.2 eV or more had the right sign. The works were compared with those of 62 pairs, mostly from liquid drops on ceramics or glass and then raised by 28% (the median by which the solid metals' calculated surface energies exceed their liquids' measured surface tensions), and were 0.76 J/m² too high on average, most of all on nitrides, SiC and diamond, and their differences were worse than predicting none (1.04 against 0.54 J/m²). The dipole is unchecked. Where two metals' barriers were calculated to differ by 0.65 eV or more, the measured difference was typically a third of that, so a ranking of metals is the calculation's, and may not hold in real contacts. The 25 electron barriers that were calculated at 0.6 eV or less, with 1.5 eV or more for holes, were 0.5 eV too low on average. About a fifth of the library was added after this comparison: most of its magnets, ordered alloys and semimetals, every crystal of over 24 atoms, and those with Pr, Nd or a noble gas. Eleven electron barriers with those metals, seven of them Cr's, were then 0.77 eV off, or 0.43 without Cr on BN, which was 2.2 eV too low. Three more were stopped unfinished.", "properties": {"electron barrier": {"bar": "missed, with an error in a change of substrate of 0.63 eV, against a bar of 0.40 and 1.31 for predicting no change", "least_change_taken_as_resolved": "0.65 eV"}, "hole barrier": {"bar": "missed, with an error in a change of substrate of 0.80 eV, against a bar of 0.40 and 1.71 for predicting no change", "least_change_taken_as_resolved": "0.8 eV"}}, "failed": {"a barrier's change between two metals on one substrate": "an error of 0.44 eV, against a bar of 0.40 and 0.38 for predicting no change", "work of separation": "an error in a change of 1.04 J/m², against a bar of 0.45 and 0.54 for predicting no change"}}, "known_limit": "Against measurements of liquid metals on crystals with a gap, this method's works of separation did worse than predicting no change. They are those of ideal, clean faces, and can be many times the measured ones, above all on diamond, SiC and nitrides.", "warnings": ["Nothing tests how far the two crystals would react in time, or whether this interface could be grown. Other faces, endings or oxygen contents can give very different values."], "caution": "Some of these results are doubtful; see the notes after them.", "substrate": {"formula": "SiC2N4", "space_group": "Pn-3m", "lattice_lengths_A": [6.639, 6.639, 6.639], "face": "(110)", "cells_in_the_ending": 1, "outer_planes_before_relaxing": "N, C at 1.0 Å, N at 2.0 Å (the cut goes through a plane of N₂, and leaves it partly filled, with N)", "on_the_relaxed_bare_face": "each element's outermost atom lies at a depth of 0.0 Å for N, 0.0 Å for C and 0.7 Å for Si", "hse06_gap_eV": 5.56, "r2scan_rvv10_gap_without_spin_orbit_coupling_eV": 4.79, "spin_orbit_coupling_included": false, "bare_ionisation_energy_eV": 7.14, "bare_electron_affinity_eV": 1.57}, "film": {"formula": "NiS", "space_group": "R3m", "lattice_lengths_A": [9.471, 9.471, 3.118], "face": "(02-21)", "cells_in_the_ending": 1, "outer_planes_before_relaxing": "Ni, S₂ at 0.9 Å, Ni₂ at 1.2 Å, S at 1.7 Å", "on_the_relaxed_bare_face": "each element's outermost atom lies at a depth of 0.0 Å for S and 0.6 Å for Ni", "note": "The lattice lengths are the unstrained crystal's, and the bare levels the strained film's.", "bare_work_function_eV": 5.35}, "fit": "2 cells of NiS(02-21) on 1 of SiC₂N₄(110), with [01-1-4] along [001], in 62.3 Å² and 116 atoms; the film is strained by −0.9% and −3.3% in the plane and +2.3% along its normal", "values": {"electron_barrier_eV": 3.75, "hole_barrier_eV": 1.81, "work_of_separation_J_per_m2": 0.38, "shortest_distance_across_A": 1.98, "interface_dipole_eV": 0.03}, "standard_errors": {"electron_barrier_eV": 0.14, "hole_barrier_eV": 0.14, "interface_dipole_eV": 0.14}, "definitions": {"electron_barrier_eV": "The substrate's conduction edge less the Fermi level.", "hole_barrier_eV": "The Fermi level less the substrate's valence edge.", "work_of_separation_J_per_m2": "The energy to part the interface into two relaxed slabs, with the film still strained.", "shortest_distance_across_A": "The shortest distance between an atom of the substrate and one of the film.", "interface_dipole_eV": "How far joining raises the film's levels against the substrate's, from where a common vacuum level puts them.", "standard_errors": "Rough allowances for tied endings, a field in a slab, charge in r²SCAN's bands or a semimetal's gap on the k-mesh. They aren't statistical, and leave out the method's own error."}, "search": ["the learned potential PET-MAD, with D3's dispersion, relaxed 32 placings, and has a work of separation of 0.31 J/m² for this one", "SiC₂N₄ ends, before relaxing and in one cell of its face, in N, C at 1.0 Å, N at 2.0 Å (the cut goes through a plane of N₂, and leaves it partly filled, with N)", "NiS ends, before relaxing and in one cell of its face, in Ni, S₂ at 0.9 Å, Ni₂ at 1.2 Å, S at 1.7 Å"], "other_endings": [], "bonding": "shortest distance across 1.98 Å (Ni–N, the film's atom first); contacts within 1.17 times their covalent radii and 0.7 Å of both atoms' shortest: Ni–N 3.2 per nm² at 1.98–2.02 Å, Ni–Si 1.6 per nm² at 2.27 Å", "structure": {"cell_A": [[6.639, 0.0, 0.0], [0.0, 9.39, 0.0], [0.0, 0.0, 44.8]], "symbols": "N C N Si Si C C N N N N N N C C N N Si Si C C N N N N N N C C N N Si Si C C N N N N N N C C N N Si Si C C N N N N N C N S Ni Ni S S Ni S Ni Ni S S Ni S Ni Ni S S Ni S Ni Ni S S Ni S Ni Ni S S Ni S Ni Ni S S Ni S Ni Ni S S Ni S Ni Ni S S Ni S Ni Ni S S Ni S Ni Ni S S Ni", "substrate_atoms": 56, "positions_from_the_learned_potential_A": [[1.83, 4.97, 7.03], [1.46, 5.06, 8.15], [1.13, 5.14, 9.37], [6.59, 5.15, 10.48], [3.69, 0.44, 11.01], [4.73, 7.36, 10.61], [5.07, 2.67, 10.37], [3.88, 8.24, 10.85], [5.46, 6.46, 10.39], [4.66, 1.5, 10.26], [5.55, 3.74, 10.44], [2.43, 1.0, 11.91], [0.52, 5.23, 12.07], [1.7, 0.45, 12.73], [1.46, 4.98, 12.79], [0.97, 0.0, 13.54], [2.35, 4.69, 13.54], [0.0, 0.0, 14.91], [3.32, 4.69, 14.91], [4.98, 2.35, 14.91], [4.98, 7.04, 14.91], [4.29, 3.33, 14.91], [5.67, 1.37, 14.91], [4.29, 6.06, 14.91], [5.67, 8.02, 14.91], [2.35, 4.69, 16.27], [0.97, 0.0, 16.27], [1.66, 4.69, 17.25], [1.66, 0.0, 17.25], [0.97, 4.69, 18.24], [2.35, 0.0, 18.24], [0.0, 4.69, 19.6], [3.32, 0.0, 19.6], [4.98, 7.04, 19.6], [4.98, 2.35, 19.6], [4.29, 8.02, 19.6], [5.67, 6.06, 19.6], [4.29, 1.37, 19.6], [5.67, 3.33, 19.6], [2.3, 0.04, 20.95], [0.98, 4.7, 20.99], [1.17, 9.1, 21.22], [1.39, 4.33, 22.05], [0.03, 8.8, 21.51], [1.79, 3.98, 23.15], [6.26, 8.46, 23.14], [3.22, 3.68, 24.02], [4.6, 1.27, 23.63], [4.87, 5.96, 23.45], [3.84, 2.19, 23.48], [5.35, 0.33, 23.79], [4.36, 4.88, 23.58], [5.41, 7.02, 23.27], [1.13, 8.38, 23.91], [1.95, 8.32, 24.79], [2.8, 8.25, 25.66], [4.69, 8.2, 37.77], [3.11, 6.96, 37.09], [3.1, 0.04, 37.09], [4.2, 5.1, 37.14], [4.2, 1.89, 37.14], [6.25, 8.2, 36.23], [2.99, 8.2, 35.26], [4.58, 2.23, 34.9], [4.58, 4.77, 34.9], [5.7, 0.37, 34.53], [5.7, 6.63, 34.53], [4.43, 8.2, 33.59], [1.23, 8.19, 32.87], [6.13, 6.96, 32.33], [6.13, 0.05, 32.33], [3.92, 0.38, 32.0], [3.91, 6.62, 31.99], [2.61, 8.21, 31.08], [6.14, 8.19, 30.4], [4.34, 6.94, 29.87], [4.39, 0.04, 29.86], [5.43, 5.05, 29.5], [5.42, 1.95, 29.51], [0.99, 8.3, 28.76], [4.38, 8.1, 27.98], [5.98, 1.96, 27.4], [6.1, 4.91, 27.38], [0.36, 0.1, 26.99], [0.79, 6.06, 26.15], [6.14, 7.51, 26.97], [1.37, 3.5, 37.77], [6.43, 2.26, 37.09], [6.42, 4.73, 37.09], [0.88, 0.41, 37.14], [0.88, 6.59, 37.14], [2.93, 3.5, 36.23], [6.31, 3.5, 35.26], [1.26, 6.93, 34.9], [1.26, 0.07, 34.9], [2.38, 5.07, 34.53], [2.38, 1.93, 34.53], [1.11, 3.5, 33.59], [4.55, 3.5, 32.87], [2.81, 2.26, 32.33], [2.81, 4.74, 32.33], [0.6, 5.08, 32.0], [0.59, 1.92, 31.99], [5.96, 3.5, 31.11], [2.77, 3.53, 30.29], [1.02, 2.28, 29.76], [1.0, 4.74, 29.75], [2.27, 0.52, 29.36], [2.16, 6.54, 29.29], [4.26, 3.51, 28.39], [0.99, 3.38, 27.66], [2.63, 6.91, 27.16], [2.65, 0.04, 27.25], [3.99, 5.14, 26.78], [3.87, 1.85, 26.79], [2.75, 3.56, 26.24]], "relaxed_positions_A": [[1.83, 4.97, 7.03], [1.46, 5.06, 8.15], [1.13, 5.14, 9.37], [6.59, 5.15, 10.48], [3.69, 0.44, 11.01], [4.73, 7.36, 10.61], [5.07, 2.67, 10.37], [3.88, 8.24, 10.85], [5.46, 6.46, 10.39], [4.66, 1.5, 10.26], [5.55, 3.74, 10.44], [2.43, 1.0, 11.91], [0.52, 5.23, 12.07], [1.7, 0.45, 12.73], [1.46, 4.98, 12.79], [0.97, 0.0, 13.54], [2.35, 4.69, 13.54], [0.0, 0.0, 14.91], [3.32, 4.69, 14.91], [4.98, 2.35, 14.91], [4.98, 7.04, 14.91], [4.29, 3.33, 14.91], [5.67, 1.37, 14.91], [4.29, 6.06, 14.91], [5.67, 8.02, 14.91], [2.35, 4.69, 16.27], [0.97, 0.0, 16.27], [1.66, 4.69, 17.25], [1.66, 0.0, 17.25], [0.97, 4.69, 18.24], [2.35, 0.0, 18.24], [0.0, 4.69, 19.6], [3.32, 0.0, 19.6], [4.98, 7.04, 19.6], [4.98, 2.35, 19.6], [4.29, 8.02, 19.6], [5.67, 6.06, 19.6], [4.29, 1.37, 19.6], [5.67, 3.33, 19.6], [2.28, 0.06, 20.92], [0.97, 4.72, 20.98], [1.14, 9.14, 21.2], [1.4, 4.32, 22.04], [0.01, 8.86, 21.53], [1.82, 3.94, 23.1], [6.27, 8.45, 23.15], [3.25, 3.67, 24.02], [4.62, 1.25, 23.62], [4.9, 5.94, 23.41], [3.9, 2.2, 23.44], [5.31, 0.28, 23.81], [4.37, 4.87, 23.54], [5.47, 6.99, 23.22], [1.16, 8.38, 23.88], [1.95, 8.32, 24.79], [2.79, 8.25, 25.68], [4.71, 8.2, 37.8], [3.12, 6.97, 37.12], [3.12, 0.05, 37.12], [4.21, 5.11, 37.18], [4.21, 1.9, 37.17], [6.26, 8.2, 36.26], [3.0, 8.2, 35.3], [4.59, 2.24, 34.93], [4.59, 4.78, 34.94], [5.72, 0.38, 34.57], [5.71, 6.64, 34.56], [4.44, 8.2, 33.62], [1.24, 8.2, 32.9], [6.14, 6.97, 32.36], [6.15, 0.05, 32.36], [3.93, 0.39, 32.03], [3.92, 6.63, 32.03], [2.63, 8.21, 31.12], [6.13, 8.2, 30.39], [4.33, 6.94, 29.89], [4.36, 0.05, 29.88], [5.43, 5.05, 29.52], [5.41, 1.97, 29.53], [0.94, 8.28, 28.72], [4.35, 8.09, 28.0], [5.95, 1.99, 27.39], [6.06, 4.91, 27.36], [0.33, 0.13, 26.98], [0.74, 6.09, 26.16], [6.08, 7.53, 26.95], [1.39, 3.51, 37.8], [6.44, 2.27, 37.12], [6.44, 4.74, 37.12], [0.89, 0.42, 37.18], [0.89, 6.6, 37.17], [2.94, 3.51, 36.26], [6.32, 3.51, 35.3], [1.27, 6.94, 34.93], [1.27, 0.08, 34.94], [2.4, 5.07, 34.57], [2.39, 1.94, 34.56], [1.12, 3.51, 33.62], [4.56, 3.51, 32.9], [2.82, 2.27, 32.36], [2.83, 4.75, 32.36], [0.61, 5.09, 32.03], [0.6, 1.93, 32.03], [5.97, 3.51, 31.13], [2.77, 3.54, 30.26], [1.01, 2.29, 29.76], [1.0, 4.74, 29.76], [2.23, 0.49, 29.41], [2.13, 6.54, 29.31], [4.25, 3.51, 28.39], [0.96, 3.38, 27.62], [2.59, 6.91, 27.19], [2.62, 0.02, 27.28], [3.91, 5.14, 26.77], [3.85, 1.8, 26.81], [2.75, 3.49, 26.23]], "largest_force_eV_per_A": 0.073}, "notes_on_the_results": {"warnings": ["The slab of SiC₂N₄ carries a field, by which its levels are put 0.96 eV higher at the interface than in its middle. The values are less sure for that.", "Alone, the slab of SiC₂N₄ has states deep in its gap, as a face that isn't fully reconstructed does. Its bare levels, the dipole and the work may therefore be far from a real surface's, and so may the line-up where the crystals hardly bond.", "The joined cell has rearranged, moving an atom of N in SiC₂N₄ by 2.3 Å and an atom of Ni in NiS by 1.2 Å, and another search could end elsewhere.", "Alone, the slab of SiC₂N₄ has rearranged, moving an atom of N by 4.1 Å. Its bare levels are that slab's, and the work is measured against it.", "In the joined cell, through much of the slab of SiC₂N₄, some distances between neighbours have changed by about 0.7 Å beyond any strain, so it may no longer have the structure that is named."]}, "run_times": ["structure search with the learned potential PET-MAD and D3 (116 atoms): 408 s on 16 vCPUs (Intel Xeon).", "r²SCAN+rVV10 potentials and edges of a bulk crystal in our DFT code (14 atoms): 5 s on 16 vCPUs (AMD EPYC).", "HSE06 band edges of a bulk crystal in our DFT code (14 atoms): 7 s on 16 vCPUs (AMD EPYC).", "r²SCAN+rVV10 relaxation of a slab in our DFT code, 3 runs (56 to 116 atoms): 44 to 387 s each on 16 vCPUs (AMD EPYC).", "r²SCAN+rVV10 single point of a slab in our DFT code, 3 runs (56 to 116 atoms): 58 to 684 s each on 16 vCPUs (AMD EPYC)."]}